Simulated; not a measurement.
{"material": "amorphous Al₅₄Si₄₆ oxide", "family": "silicate, aluminate and oxynitride glasses", "design": {"Al": 54, "Mg": 0, "Sr": 0, "La": 0, "Y": 0, "Sc": 0, "Ta": 0, "Ti": 0, "nitrogen": 0}, "nominal_atomic_percent": {"Al": 19.78, "Si": 16.85, "O": 63.37}, "method": "One small cell of this glass, which a learned potential quenched from the melt. r²SCAN in the DFT code relaxed the atoms without spin, in a cell whose volume the potential had set, and HSE06 was run on the result. A gap lies between a cell's highest filled and lowest empty levels at Γ, so tail and defect states count. The formation energy is from the elements' crystals and O₂ and N₂ molecules, with no correction. The quench is many orders of magnitude faster than any real melt's, and the glass has no hydrogen or pores, so a deposited film may be denser or lighter. This composition may crystallise or unmix when it is really melted.", "check_against_measurements": "None of these values has been checked against measurements.", "atoms_in_the_cell": {"Al": 16, "O": 52, "Si": 14}, "shows_crystalline_order": false, "formation_energy_ev_per_atom": -3.0, "r2scan_gap_ev": 4.454, "hse06_gap_ev": 5.561, "relaxation": {"converged": true, "steps": 9, "energy_change_ev": -0.185, "largest_force_left_ev_per_angstrom": 0.015}, "structure_from_the_learned_potential": {"cubic_cell_side_angstrom": 10.274, "positions_angstrom": {"Al": [[2.529, 9.994, 1.967], [7.818, 8.121, 0.383], [8.478, 5.098, 3.74], [8.581, 0.806, 1.158], [5.539, 1.634, 1.798], [5.771, 6.212, 2.21], [5.328, 8.947, 0.608], [1.011, 4.644, 5.677], [3.953, 7.365, 3.875], [4.496, 4.112, 9.88], [1.998, 2.059, 7.853], [0.122, 8.476, 0.471], [9.521, 1.371, 6.469], [1.648, 4.758, 8.402], [2.812, 7.271, 1.537], [7.478, 0.246, 8.651]], "O": [[3.25, 5.392, 9.193], [8.44, 1.118, 9.756], [4.057, 7.709, 0.06], [5.655, 6.845, 4.094], [5.417, 6.548, 8.329], [4.032, 6.233, 2.432], [5.397, 2.387, 3.387], [3.997, 2.889, 0.79], [1.717, 4.736, 4.121], [6.416, 7.695, 1.415], [0.154, 5.394, 9.001], [8.26, 4.6, 0.003], [0.906, 8.597, 6.614], [8.845, 10.086, 7.268], [5.129, 3.359, 8.498], [9.693, 1.564, 2.262], [9.187, 9.939, 3.905], [7.144, 5.034, 2.434], [0.021, 1.7, 4.961], [7.378, 5.055, 7.188], [5.387, 2.672, 6.025], [1.621, 3.491, 1.738], [1.702, 8.632, 1.067], [3.049, 7.747, 7.924], [6.141, 0.933, 7.846], [6.789, 9.069, 4.355], [7.968, 6.831, 8.906], [5.679, 5.08, 0.531], [1.472, 3.541, 7.019], [7.135, 0.501, 2.299], [9.78, 4.723, 2.719], [1.547, 6.1, 1.75], [1.955, 3.065, 9.392], [3.557, 1.477, 7.527], [7.333, 1.29, 4.829], [0.727, 0.846, 7.548], [2.146, 1.0, 0.798], [8.602, 2.718, 7.003], [6.746, 2.677, 1.027], [3.029, 7.514, 5.293], [9.311, 7.001, 0.58], [0.142, 8.802, 9.058], [4.677, 0.149, 1.278], [8.21, 6.73, 4.269], [9.504, 4.751, 5.519], [1.522, 0.225, 3.311], [1.576, 5.951, 6.825], [7.345, 3.863, 4.813], [6.907, 7.522, 6.45], [3.481, 8.594, 2.71], [6.706, 9.181, 9.683], [8.969, 9.318, 1.067]], "Si": [[9.1, 5.838, 9.715], [6.89, 6.501, 7.681], [1.112, 4.791, 2.597], [0.069, 0.843, 3.568], [3.963, 6.886, 8.907], [2.12, 7.493, 6.598], [6.966, 7.542, 4.814], [2.368, 2.558, 0.689], [0.123, 9.549, 7.685], [8.219, 4.06, 6.261], [7.048, 4.229, 0.977], [6.263, 2.531, 4.707], [7.619, 0.045, 3.807], [5.067, 2.071, 7.53]]}}, "structure_relaxed_by_dft": {"cubic_cell_side_angstrom": 10.274, "positions_angstrom": {"Al": [[2.514, 10.017, 1.989], [7.834, 8.274, 0.712], [8.46, 5.048, 3.707], [8.643, 0.894, 1.203], [5.526, 1.657, 1.762], [5.712, 6.17, 2.217], [5.322, 8.947, 0.628], [0.992, 4.651, 5.683], [3.913, 7.345, 3.869], [4.501, 4.087, 9.865], [2.025, 2.062, 7.842], [0.138, 8.488, 0.485], [9.515, 1.381, 6.492], [1.653, 4.748, 8.427], [2.79, 7.3, 1.54], [7.518, 0.241, 8.705]], "O": [[3.288, 5.392, 9.191], [8.504, 1.1, 9.788], [4.083, 7.7, 0.051], [5.606, 6.793, 4.087], [5.476, 6.561, 8.34], [3.969, 6.214, 2.417], [5.38, 2.371, 3.365], [4.018, 2.876, 0.796], [1.664, 4.809, 4.116], [6.369, 7.713, 1.524], [0.231, 5.41, 9.144], [8.242, 4.635, 10.245], [0.934, 8.625, 6.635], [8.866, 10.096, 7.284], [5.157, 3.332, 8.505], [9.715, 1.642, 2.339], [9.199, 9.959, 3.944], [7.117, 5.02, 2.412], [0.027, 1.727, 5.001], [7.157, 4.955, 6.989], [5.415, 2.624, 6.03], [1.667, 3.581, 1.722], [1.741, 8.669, 1.02], [3.077, 7.727, 7.914], [6.152, 0.897, 7.917], [6.785, 9.015, 4.25], [8.133, 6.684, 8.578], [5.654, 5.08, 0.532], [1.479, 3.554, 7.027], [7.167, 0.508, 2.285], [9.757, 4.698, 2.675], [1.458, 6.194, 1.771], [2.016, 3.076, 9.386], [3.579, 1.461, 7.532], [7.277, 1.206, 4.845], [0.734, 0.866, 7.566], [2.118, 1.042, 0.841], [8.565, 2.711, 7.026], [6.758, 2.685, 0.989], [2.986, 7.494, 5.286], [9.185, 7.079, 0.498], [0.139, 8.845, 9.085], [4.678, 0.162, 1.26], [8.18, 6.688, 4.213], [9.477, 4.738, 5.53], [1.519, 0.227, 3.345], [1.538, 5.962, 6.85], [7.391, 3.751, 4.726], [6.854, 7.514, 6.379], [3.47, 8.594, 2.708], [6.798, 9.167, 9.805], [9.093, 9.386, 1.223]], "Si": [[9.085, 5.872, 9.648], [6.896, 6.432, 7.567], [1.083, 4.838, 2.584], [0.08, 0.864, 3.612], [4.006, 6.881, 8.901], [2.113, 7.488, 6.609], [6.937, 7.5, 4.755], [2.384, 2.586, 0.703], [0.143, 9.571, 7.704], [8.187, 4.006, 6.204], [7.035, 4.24, 0.947], [6.251, 2.462, 4.685], [7.632, 0.021, 3.792], [5.092, 2.039, 7.538]]}}, "run_times": ["a learned potential's quench at 7 K/ps in LAMMPS, 4 melts to a run, 4 runs (396 to 404 atoms): 3,331 to 4,284 s each on 4 vCPUs (AMD EPYC, Intel Xeon).", "a learned potential's quench of 6 small cells in LAMMPS (82 atoms): 185 s on 4 vCPUs (Intel Xeon).", "r²SCAN relaxation, 6 runs (79 to 82 atoms): 11 to 71 s each on 16 vCPUs (AMD EPYC).", "r²SCAN single point, 6 runs (79 to 82 atoms): 5 to 10 s each on 16 vCPUs (AMD EPYC).", "HSE06 single point, 6 runs (79 to 82 atoms): 19 to 27 s each on 16 vCPUs (AMD EPYC)."]}